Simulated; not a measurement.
{"material": "amorphous Ge₂₃Si₁₃Te₄₂.₂Se₂₁.₈", "family": "chalcogenide glasses", "design": {"Ge": 23, "As": 0, "Sb": 0, "Si": 13, "Ga": 0, "chalcogens": {"Te": 66, "Se": 34}}, "nominal_atomic_percent": {"Ge": 23, "Si": 13, "Te": 42.24, "Se": 21.76}, "method": "One small cell of this glass, which a learned potential quenched from the melt. r²SCAN-D3 in the DFT code relaxed the atoms without spin, in a cell whose volume the potential had set, and HSE06 was run on the result. A gap lies between a cell's highest filled and lowest empty levels at Γ. The gap without tail states leaves about four orbitals per hundred atoms out of each band. The formation energy is from the elements' crystals, with no correction. The quench is many orders of magnitude faster than any real melt's, and the glass has no hydrogen or pores, so a deposited film may be denser or lighter. This composition may crystallise or unmix when it is really melted. In tests r²SCAN-D3 lowered the potential's resting cells by 20 to 75 meV/atom, so the potential's structures are approximate.", "check_against_measurements": "None of these values has been checked against measurements.", "atoms_in_the_cell": {"Ge": 18, "Se": 17, "Si": 10, "Te": 33}, "shows_crystalline_order": false, "formation_energy_ev_per_atom": -0.068, "r2scan_gap_ev": 0.444, "r2scan_gap_without_tail_states_ev": 0.975, "hse06_gap_ev": 0.692, "hse06_gap_without_tail_states_ev": 1.349, "relaxation": {"converged": true, "steps": 13, "energy_change_ev": -2.054, "largest_force_left_ev_per_angstrom": 0.05}, "structure_from_the_learned_potential": {"cubic_cell_side_angstrom": 13.788, "positions_angstrom": {"Ge": [[3.884, 2.241, 13.463], [4.238, 11.944, 3.824], [6.265, 6.305, 10.523], [5.922, 13.341, 2.544], [2.468, 8.8, 9.44], [5.44, 8.621, 2.55], [8.678, 8.043, 4.074], [9.182, 4.14, 1.947], [3.791, 5.803, 12.325], [4.909, 0.192, 6.729], [4.773, 2.82, 3.794], [12.128, 8.44, 11.888], [8.843, 1.51, 7.978], [9.8, 7.459, 8.917], [10.509, 9.555, 5.723], [5.973, 8.392, 9.23], [9.908, 4.553, 6.162], [2.259, 10.7, 2.908]], "Se": [[0.53, 7.527, 8.767], [4.076, 8.08, 7.861], [12.557, 10.773, 11.532], [11.728, 9.736, 7.916], [13.312, 1.141, 13.449], [9.422, 12.153, 9.649], [10.582, 2.156, 9.664], [3.041, 13.141, 5.543], [2.91, 0.888, 11.728], [4.2, 1.728, 8.405], [2.757, 4.318, 0.042], [4.4, 4.812, 10.248], [9.946, 1.84, 1.692], [13.008, 4.208, 1.721], [12.896, 13.243, 8.319], [8.184, 12.364, 3.022], [5.998, 12.085, 7.691]], "Si": [[10.291, 10.993, 11.447], [12.13, 5.357, 13.708], [4.612, 0.447, 10.261], [12.111, 1.615, 8.098], [11.035, 11.913, 8.042], [8.027, 11.175, 1.113], [12.206, 2.072, 1.466], [0.794, 0.072, 1.264], [0.141, 7.098, 10.953], [4.611, 11.993, 9.509]], "Te": [[8.674, 8.768, 1.411], [2.197, 11.389, 9.134], [9.603, 12.474, 13.373], [0.507, 10.964, 4.863], [7.874, 8.563, 7.455], [6.473, 2.455, 13.34], [8.533, 5.111, 9.96], [5.631, 11.594, 0.444], [10.31, 5.829, 3.764], [7.575, 4.06, 7.498], [12.58, 7.755, 0.571], [11.6, 5.97, 7.502], [6.422, 4.416, 2.212], [6.947, 0.912, 11.045], [1.136, 2.937, 5.666], [2.263, 8.032, 12.095], [6.056, 6.867, 13.067], [3.466, 4.382, 5.499], [3.097, 1.1, 1.932], [5.651, 10.05, 4.847], [12.549, 9.054, 4.032], [13.111, 0.529, 3.257], [1.228, 11.478, 0.642], [0.387, 3.086, 8.317], [9.655, 5.108, 13.333], [6.289, 6.52, 4.197], [5.742, 10.329, 11.001], [13.256, 4.728, 11.487], [10.014, 12.156, 5.759], [10.824, 2.0, 5.906], [9.399, 8.605, 11.55], [2.76, 8.188, 2.585], [6.599, 1.331, 5.082]]}}, "structure_relaxed_by_dft": {"cubic_cell_side_angstrom": 13.788, "positions_angstrom": {"Ge": [[3.799, 2.165, 13.396], [4.406, 12.171, 3.5], [6.435, 6.366, 10.498], [6.005, 13.609, 2.11], [2.551, 8.613, 9.299], [5.338, 8.77, 2.235], [8.449, 8.142, 3.903], [9.182, 4.527, 2.056], [3.945, 5.811, 12.232], [5.204, 0.245, 6.827], [4.444, 2.147, 4.193], [12.339, 8.563, 11.945], [8.806, 1.36, 8.396], [9.902, 7.574, 8.697], [10.63, 9.579, 5.621], [6.165, 8.372, 9.057], [9.686, 4.344, 6.02], [2.268, 10.994, 2.796]], "Se": [[0.661, 7.277, 8.642], [4.21, 7.957, 7.765], [12.646, 10.853, 11.336], [11.858, 9.634, 7.827], [12.744, 1.175, 13.455], [9.346, 11.874, 9.591], [10.514, 2.02, 10.12], [3.377, 13.726, 5.288], [2.934, 0.665, 11.755], [4.247, 1.617, 8.504], [2.764, 4.346, 13.629], [4.528, 4.943, 10.136], [9.885, 2.247, 2.318], [13.072, 4.298, 1.759], [12.825, 13.098, 8.611], [8.123, 12.519, 2.88], [6.02, 11.997, 7.692]], "Si": [[10.343, 11.043, 11.47], [12.202, 5.449, 13.756], [4.657, 0.288, 10.307], [12.052, 1.496, 8.552], [11.043, 11.763, 8.025], [7.994, 11.201, 1.057], [12.083, 2.203, 1.66], [0.402, 0.091, 1.098], [0.13, 7.078, 10.84], [4.624, 11.85, 9.501]], "Te": [[8.836, 8.823, 1.292], [2.2, 11.19, 9.157], [9.76, 12.416, 13.489], [0.64, 11.278, 4.844], [7.938, 8.502, 7.146], [6.358, 2.592, 13.049], [8.702, 5.225, 9.933], [5.555, 11.475, 0.411], [10.313, 6.226, 3.664], [7.544, 3.821, 7.801], [12.855, 7.805, 0.595], [11.424, 5.868, 7.328], [6.595, 4.269, 2.461], [6.934, 0.484, 11.378], [0.74, 2.882, 5.952], [2.327, 8.039, 11.946], [6.137, 6.927, 13.065], [3.22, 4.002, 5.767], [2.522, 1.376, 1.77], [5.545, 10.081, 4.585], [12.651, 9.383, 3.908], [12.992, 0.492, 3.288], [0.967, 11.522, 0.557], [0.461, 2.727, 8.734], [9.759, 5.014, 13.344], [6.102, 6.533, 3.983], [5.756, 10.136, 10.97], [13.058, 4.807, 11.423], [10.049, 12.193, 5.794], [10.851, 1.775, 6.339], [9.695, 8.569, 11.712], [2.649, 8.483, 2.265], [6.911, 1.554, 5.437]]}}, "run_times": ["a learned potential's quench at 0.5 K/ps in LAMMPS, 4 melts to a run, 4 runs (400 atoms): 7,112 to 7,381 s each on 4 vCPUs (AMD EPYC).", "a learned potential's quench of 6 small cells in LAMMPS (78 atoms): 236 s on 4 vCPUs (AMD EPYC).", "r²SCAN-D3 relaxation, 6 runs (78 to 79 atoms): 113 to 259 s each on 16 vCPUs (AMD EPYC, Intel Xeon).", "r²SCAN-D3 single point, 6 runs (78 to 79 atoms): 10 to 17 s each on 16 vCPUs (AMD EPYC, Intel Xeon).", "HSE06 single point, 6 runs (78 to 79 atoms): 30 to 50 s each on 16 vCPUs (AMD EPYC)."]}